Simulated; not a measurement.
{"formula": "Pt3IrTe8", "space_group": "C2/m", "property": "Bader charges", "method": {"name": "r²SCAN+rVV10, with Bader's analysis of the density", "program": "our DFT code", "known_error": "In our tests on over 100 crystals, our DFT code's and VASP's mean charges of an element differed by 0.01 e in the median, and by about 0.3 e at most, in perchlorates, where our DFT code's match a calculation with all the electrons."}, "notes": ["A Bader charge is not an oxidation state: in a salt it's usually smaller, and in an alloy it also counts how the atoms share the space.", "Our own script averages the atoms' charges, and gives any maximum of the density on a bond between two like atoms of a non-metal or metalloid to those atoms.", "Electrons between the atoms, as in an electride, count as an atom's unless the density has a maximum there.", "The values leave out spin–orbit coupling."], "values": {"mean_charges_e": {"Pt": -0.46, "Ir": -0.39, "Te": 0.22}, "mean_basin_volumes_Å3": {"Pt": 21.1, "Ir": 20.3, "Te": 26.8}}, "structure": {"cell": {"a": 10.624, "b": 8.051, "c": 8.77, "beta": 127.35}, "sites": [["Pt", "2a", 0, 0, 0], ["Pt", "4f", 0.25, 0.25, 0.5], ["Ir", "2b", 0, 0.5, 0], ["Te", "4i", 0.2091, 0, 0.6712], ["Te", "4i", 0.293, 0, 0.3334], ["Te", "8j", 0.0455, 0.2538, 0.8365]], "relaxed_in": "r²SCAN+rVV10", "starting_structure": "a guess, made by putting other elements into another crystal's structure, and relaxing or resizing it with learned potentials"}, "ground_state": {"method": "r²SCAN+rVV10", "program": "our DFT code", "energy_above_hull_meV_per_atom": 0, "magnetic_order": "none"}, "run_times": {"this_property": ["Our DFT code, r²SCAN+rVV10 single point with Bader charges (12 atoms, 288 k-points): 24 s on 16 vCPUs (AMD EPYC)."]}}